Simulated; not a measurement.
{"reaction": "Cu(iPr-amd) + Zn(C2H5)2 → Cu(C2H5) + Zn(iPr-amd)(C2H5)", "what": "Exchange of ligands in the gas: iPr-amd on Cu changes places with C2H5 on the Zn of Zn(C2H5)2.", "abbreviations": {"iPr-amd": "N,N'-diisopropylacetamidinate, C8H17N2"}, "about": "One reaction of two uncharged molecules in the gas. The first is a precursor for atomic layer or chemical vapour deposition, a fragment of one or the product of its earlier exchanges, and the other a co-reactant, etchant, by-product or radical that it may meet. Such reactions run where doses overlap, and are only analogues of those on a surface. The reaction was listed by rule, so the same pair may react faster in another way, and its molecules may never have been made. Each is taken as a monomer, though some, such as BH3 and many of Al's, dimerise. Formulas show which atoms are joined, and no multiple bonds.", "method": {"program": "PySCF 2.15.1, in Gaussian basis sets with density fitting. Elements beyond Kr have scalar-relativistic core potentials, and lighter ones no relativity.", "search": "The learned potential OrbMol-v2 searched each molecule's shapes, conformers and spins. It sought the path from random guesses with the bonds half made, and by drawing the free molecules together, and followed each saddle down on both sides. Isomers of one complex are taken to interconvert freely.", "structures": "The lowest few forms of each molecule and the lowest path's saddles were relaxed in ωB97X-D3(BJ), in def2-TZVP with def2-SVP on C and H. So were that path's intermediates, and the reactants' complex and the deepest one where the potential binds them by over 34 kJ/mol, in one whole spin. That functional also gave the harmonic vibrations (by finite differences), the dipoles, the Mayer bond orders and the Hirshfeld charges, whose free atoms are spherical, spin-restricted Hartree–Fock ones.", "energies": "Single points on those structures in def2-TZVPD, with no counterpoise correction. ωB97M-V is the main method, and each molecule has the spin that is lowest in it. Open shells are unrestricted, and so is a singlet saddle, pair's complex or molecule with a partly filled d shell, where ωB97X-D3(BJ) finds that lower. Those states were tested for stability only in that functional, from which the others start. The d⁰ molecules of Cr, Ru and Os were tested too, unless a doubt says otherwise, but are taken as open shells only where all four functionals prefer that by 8 kJ/mol or more, since exact exchange favours it. Other singlet molecules are restricted and untested. r²SCAN has no exact exchange, and usually puts barriers too low. Spin–orbit coupling is left out, but for the levels of free O, OH and halogen atoms, which are from separate first-order PBE0 runs in our DFT code.", "thermal_terms": "Ideal gases at 1 bar, of rigid rotors with unscaled harmonic vibrations, each in one conformer. The entropy of modes under about 100 cm⁻¹ is damped by Grimme's formula. All the methods share these terms.", "rates": "Transition-state theory from the free reactants over each saddle, with Eckart's tunnelling. That is in series with their meeting, as hard spheres 5 Å across, and with the products' parting, by detailed balance with such a meeting (or for a single product, with its falling apart at kT/h). They're forward rates, in the limit of high pressure, with any complex in a steady state. An error of 10 kJ/mol changes one eightfold at 300 °C. The shared entropies' error can be tenfold too, and isn't in the spread."}, "known_errors": ["Against measurements on small molecules, ωB97M-V missed three of our five marks. Its reaction enthalpies are off by 7 kJ/mol on average (8%) in 27 cases with no transition metal, which passed, and by 20 (24%) in 14 with one, which missed. Its 16 rates of abstraction are off threefold on average, which passed. Its 12 other rates are off twentyfold, and their changes between like cases by 106%, which missed. The worst are its only two of transition metals: Ti(NMe2)4 with NH3 is ten million times too slow, for no known reason, and Fe(CO)4 with H2, which changes spin, 20,000 times too fast. Its 20 activation energies are off by 7 kJ/mol (42%), which missed. In that order CCSD(T), which lacks that Ti case, is off by 6%, 16%, elevenfold, eightfold and 21%. Four more cases have no calculated rate. Nearly all the rates are of silanes and germanes, and none is of Mo, W, Ru, Rh or Ir, nor of an exchange between centres, a silylation, an addition to an oxo or a transfer of O.", "In 47 random cases with a rate, most of them small, a separate search from other random starts gave one over ten times higher in 1 (2%), by 300,000 times, and over ten times lower in 2.", "DFT refines only the potential's lowest saddle for a stage, unless that fails. "], "molecules": {"Cu(iPr-amd)": {"spin": "singlet", "reacting_bonds": ["Cu–N 2.02 Å, order 0.49; summed over that group's 2 donor atoms, 0.97"], "charges_e": ["Cu +0.36"], "dipole_D": 0.46, "symmetry_number": 2}, "Zn(C2H5)2": {"spin": "singlet", "reacting_bonds": ["Zn–C 1.96 Å, order 0.97"], "charges_e": ["Zn +0.48"], "dipole_D": 0.13, "symmetry_number": 2}, "Cu(C2H5)": {"spin": "singlet", "reacting_bonds": ["Cu–C 1.92 Å, order 1.09"], "charges_e": ["Cu +0.26"], "dipole_D": 2.28, "symmetry_number": 1}, "Zn(iPr-amd)(C2H5)": {"spin": "singlet", "reacting_bonds": ["Zn–N 2.03 Å, order 0.51; summed over that group's 2 donor atoms, 0.99"], "charges_e": ["Zn +0.48"], "dipole_D": 2.88, "symmetry_number": 1}}, "reaction_enthalpy_at_298_K_kJ_mol": {"ωB97M-V": -28.7, "PW6B95-D3(BJ)": -34.6, "PBE0-D3(BJ)": -35.1, "r²SCAN-D4": -42.6, "range": "13.9 kJ/mol, 39% of their mean size", "signs": "agree"}, "of_which_zero_point_kJ_mol": 0.5, "reaction_entropy_at_298_K_J_mol_K": -6.8, "ωB97M-V_reaction_free_energy_at_1_bar_kJ_mol": {"100 °C": -26.0, "200 °C": -25.1, "300 °C": -24.2, "400 °C": -23.2}, "paths": [{"whole_spin": "singlet", "tries": 88, "path": "The lowest found. A lower one may exist.", "stages": [{"no_barrier": "On the potential the free reactants can fall together into the products' complex with no barrier. ωB97X-D3(BJ) single points at 27 places on that approach, from +6 to -200 kJ/mol over those molecules in their lowest spins, show none over 4 kJ/mol, though one between two of them wouldn't show, and that functional and basis tend to bind more than ωB97M-V does."}], "lowest_complexes_found": [{"what": "the products' complex", "enthalpy_over_the_free_reactants_at_298_K_kJ_mol": {"ωB97M-V": -182.2, "PW6B95-D3(BJ)": -183.0, "PBE0-D3(BJ)": -188.4, "r²SCAN-D4": -215.0, "range": "32.8 kJ/mol, 17% of their mean size", "signs": "agree"}, "entropy_at_298_K_J_mol_K": -208.1, "parting": ["Cu–N 1.91 Å, order 0.59", "Zn–C 2.49 Å, order 0.25"], "forming": ["Cu–C 1.95 Å, order 0.81", "Zn–N 2.01 Å, order 0.60"], "other_bonds_between_the_two": ["Cu–Zn 2.38 Å, order 0.26"], "charge_on_the_first_reactants_atoms_e": 0.11}]}], "rates": {"no_saddle": "The methods enter only by the reaction's free energy, so their agreement says nothing of the rate's error.", "°C": [100, 200, 300, 400], "log10_rate_constant_cm3_per_molecule_and_s": {"hard spheres": [-9.6, -9.5, -9.5, -9.5]}, "ωB97M-V_log10_chance_per_collision": [0.0, 0.0, 0.0, 0.0], "ωB97M-V_limited_at_300_°C_by": "the reactants' meeting, so this is only a ceiling, and the need to line up can make the real rate far lower"}, "doubts": ["Some of these results are doubtful; see the notes after them."], "notes_on_the_results": {"doubts": ["At 100 °C and 1 bar a complex's free energy in ωB97M-V is 78 kJ/mol under both the free reactants' and the products'. So once collisions have cooled it the pair can be held there, and the products may come far more slowly than this rate, which counts only free reactants."]}, "run_times": ["search over shapes, conformers and spins, with the learned potential OrbMol-v2, 2 runs (28 to 35 atoms): 116 to 215 s each on 16 vCPUs (AMD EPYC).", "ωB97X-D3(BJ) relaxations and vibrations, and single points in four functionals, in PySCF, 3 runs (8 to 35 atoms): 208 to 6,232 s each on 16 vCPUs (AMD EPYC).", "search over shapes, conformers and spins, with the learned potential OrbMol-v2, 2 runs (8 to 15 atoms): 19 to 30 s each on 4 vCPUs (AMD EPYC).", "ωB97X-D3(BJ) relaxations and vibrations, and single points in four functionals, in PySCF (15 atoms): 303 s on 8 vCPUs (AMD EPYC).", "search for a reaction's path, with the learned potential OrbMol-v2 (43 atoms): 2,108 s on 16 vCPUs (AMD EPYC).", "ωB97X-D3(BJ) single points along a path, in PySCF (43 atoms): 3,416 s on 32 vCPUs (Intel Xeon).", "ωB97X-D3(BJ) relaxation of a complex, its vibrations, and single points in four functionals, in PySCF (43 atoms): 7,204 s on 32 vCPUs (AMD EPYC)."]}